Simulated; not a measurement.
{"material": "P-3m1 BaMg₂Sb₂(10-11) on P4₂/mnm TiO₂(100)", "family": "junctions of semiconductors and insulators", "design": {"substrate": "TiO2", "film": "BaMg2Sb2", "fit": 1}, "method": "One abrupt interface between two stoichiometric slabs in vacuum, at 0 K, with the film strained to the substrate. Indices are on the axes of each space group's standard setting. Each crystal was relaxed beforehand in r²SCAN+rVV10 in VASP. The learned potential PET-MAD ranked its faces and endings, and with D3 chose the arrangement, and but for magnetic metals and some other magnets set the film's thinning and inner displacements and each slab's far face, which DFT holds as they are. r²SCAN+rVV10 in our DFT code (PAW, 480 eV, dipole correction) relaxed up to 6 Å on each side of the interface, and the same atoms of each slab alone, for up to three pairs of endings. The values are those of the pair with the highest work of separation less the cost of its two cuts, which is the potential's less what the bare slabs gain in DFT. Band edges are those of the unstrained bulk crystals in HSE06, plus any spin–orbit shift from r²SCAN in VASP, lined up by the atoms' potentials in each slab's middle, and followed to the interface along any field there.", "check_against_measurements": {"summary": "The valence offsets were compared with published measurements on 103 pairs, whatever face was measured, and the conduction offsets on 40, many of them derived from measured gaps. They were 0.91 and 0.93 eV off (root mean square). Half of the valence offsets were within 0.38 eV, but 19 missed by over 1 eV, and the worst by 3.9 eV. Sorted afterwards, those with a face that is said to be made neutral by a partly filled plane, or with a warning of a field, did no better than predicting no change, and those with a gap of over 6 eV were about 1.2 eV off. The work and the dipole are unchecked. About a fifth of the library was added after this comparison: most of its magnets, ordered alloys and semimetals, every crystal of over 24 atoms, and those with Pr, Nd or a noble gas.", "properties": {"valence offset": {"bar": "missed, with a mean error in a change of 0.92 eV, against a bar of 0.35 and 1.76 for predicting no change", "least_change_taken_as_resolved": "0.95 eV"}, "conduction offset": {"bar": "missed, with a mean error in a change of 0.70 eV, against a bar of 0.35 and 1.42 for predicting no change", "least_change_taken_as_resolved": "0.95 eV"}}}, "warnings": ["Nothing tests how far the two crystals would react in time, or whether this interface could be grown. Other faces, endings or oxygen contents can give very different values."], "caution": "Some of these results are doubtful; see the notes after them.", "substrate": {"formula": "TiO2", "space_group": "P4_2/mnm", "lattice_lengths_A": [4.587, 4.587, 2.957], "face": "(100)", "cells_in_the_ending": 1, "outer_planes_before_relaxing": "O, Ti at 0.9 Å, O at 1.8 Å, O at 2.3 Å", "on_the_relaxed_bare_face": "each element's outermost atom lies at a depth of 0.0 Å for O and 1.0 Å for Ti", "hse06_gap_eV": 3.37, "r2scan_rvv10_gap_without_spin_orbit_coupling_eV": 2.21, "spin_orbit_coupling_included": false, "bare_ionisation_energy_eV": 8.38, "bare_electron_affinity_eV": 5.0}, "film": {"formula": "BaMg2Sb2", "space_group": "P-3m1", "lattice_lengths_A": [4.776, 4.776, 8.149], "face": "(10-11)", "cells_in_the_ending": 1, "outer_planes_before_relaxing": "Mg, BaSb at 1.0 Å, Sb at 1.3 Å, Mg at 2.1 Å", "on_the_relaxed_bare_face": "each element's outermost atom lies at a depth of 0.0 Å for Mg, 0.4 Å for Sb and 0.7 Å for Ba", "note": "The lattice lengths are the unstrained crystal's, and the bare levels the strained film's.", "hse06_gap_eV": 1.17, "r2scan_rvv10_gap_without_spin_orbit_coupling_eV": 1.16, "spin_orbit_coupling_included": true, "bare_ionisation_energy_eV": 3.58, "bare_electron_affinity_eV": 2.41}, "fit": "2 cells of BaMg₂Sb₂(10-11) on 6 of TiO₂(100), with [1-210] along [010], in 81.4 Å² and 204 atoms; the film is strained by −2.9% and −3.9% in the plane and +1.4% along its normal", "values": {"valence_offset_eV": 3.25, "conduction_offset_eV": 1.04, "work_of_separation_J_per_m2": 0.74, "shortest_distance_across_A": 1.99, "interface_dipole_eV": -1.55, "alignment": "staggered (type II), with the lower conduction edge in TiO₂ and the higher valence edge in BaMg₂Sb₂"}, "standard_errors": {"valence_offset_eV": 0.2, "conduction_offset_eV": 0.2, "interface_dipole_eV": 0.2}, "definitions": {"valence_offset_eV": "The film's valence edge less the substrate's.", "conduction_offset_eV": "The film's conduction edge less the substrate's.", "work_of_separation_J_per_m2": "The energy to part the interface into two relaxed slabs, with the film still strained.", "shortest_distance_across_A": "The shortest distance between an atom of the substrate and one of the film.", "interface_dipole_eV": "How far joining raises the film's levels against the substrate's, from where a common vacuum level puts them.", "standard_errors": "Rough allowances for tied endings, a field in a slab, charge in r²SCAN's bands or a semimetal's gap on the k-mesh. They aren't statistical, and leave out the method's own error."}, "search": ["the learned potential PET-MAD, with D3's dispersion, relaxed 32 placings, and has a work of separation of 0.98 J/m² for this one", "TiO₂ ends, before relaxing and in one cell of its face, in O, Ti at 0.9 Å, O at 1.8 Å, O at 2.3 Å", "BaMg₂Sb₂ ends, before relaxing and in one cell of its face, in Mg, BaSb at 1.0 Å, Sb at 1.3 Å, Mg at 2.1 Å"], "other_endings": [], "bonding": "shortest distance across 1.99 Å (Mg–O, the film's atom first); contacts within 1.17 times their covalent radii and 0.7 Å of both atoms' shortest: Mg–O 2.5 per nm² at 1.99–2.00 Å, Ba–O 4.9 per nm² at 2.76–2.97 Å", "structure": {"cell_A": [[0.0, 4.587, 0.0], [-17.744, 0.0, 0.0], [0.0, 0.0, 53.76]], "symbols": "O Ti O O Ti O O Ti O O Ti O O Ti O O Ti O O Ti O O Ti O O Ti O O Ti O O Ti O O Ti O O Ti O O Ti O O Ti O O Ti O O Ti O O Ti O O Ti O O Ti O O Ti O O Ti O O Ti O O Ti O O Ti O O Ti O O Ti O O Ti O O Ti O O Ti O O Ti O O Ti O O Ti O O Ti O O Ti O O Ti O O Ti O O Ti O O Ti O O Ti O O Ti O O Ti O O Ti O O Ti O O Ti O O Ti O O Ti O O Ti O Mg Sb Ba Sb Mg Mg Sb Ba Sb Mg Mg Sb Ba Sb Mg Mg Sb Ba Sb Mg Mg Sb Ba Sb Mg Mg Sb Ba Sb Mg Mg Sb Ba Sb Mg Mg Sb Ba Sb Mg Mg Sb Ba Sb Mg Mg Sb Ba Sb Mg Mg Sb Ba Sb Mg Mg Sb Ba Sb Mg", "substrate_atoms": 144, "positions_from_the_learned_potential_A": [[-14.79, 1.71, 6.63], [-13.31, 2.21, 7.6], [-14.78, 3.41, 8.38], [-13.31, 1.0, 8.97], [-14.8, 4.55, 9.84], [-13.31, 3.74, 10.74], [-14.79, 1.45, 11.25], [-13.31, 2.29, 12.16], [-14.79, 3.19, 13.05], [-13.31, 0.9, 13.55], [-14.79, 0.0, 14.45], [-13.31, 3.69, 15.35], [-14.79, 1.4, 15.85], [-13.31, 2.29, 16.74], [-14.79, 3.19, 17.64], [-13.31, 0.9, 18.14], [-14.79, 0.0, 19.04], [-13.31, 3.77, 20.0], [-14.78, 1.49, 20.46], [-13.31, 2.31, 21.36], [-14.8, 3.31, 22.32], [-13.32, 1.1, 22.79], [-14.82, 0.02, 23.58], [-13.31, 4.28, 24.74], [-11.83, 1.71, 6.63], [-10.35, 2.21, 7.6], [-11.83, 3.41, 8.38], [-10.35, 1.0, 8.97], [-11.84, 4.55, 9.84], [-10.35, 3.74, 10.74], [-11.83, 1.45, 11.25], [-10.35, 2.29, 12.16], [-11.83, 3.19, 13.05], [-10.35, 0.9, 13.55], [-11.83, 0.0, 14.45], [-10.35, 3.69, 15.35], [-11.83, 1.4, 15.85], [-10.35, 2.29, 16.74], [-11.83, 3.19, 17.64], [-10.35, 0.9, 18.14], [-11.83, 0.0, 19.04], [-10.36, 3.74, 19.99], [-11.83, 1.46, 20.48], [-10.36, 2.29, 21.3], [-11.83, 3.31, 22.31], [-10.38, 1.13, 22.86], [-11.78, 4.55, 23.62], [-10.28, 3.97, 24.59], [-8.87, 1.71, 6.63], [-7.4, 2.21, 7.6], [-8.87, 3.41, 8.38], [-7.39, 1.0, 8.97], [-8.88, 4.55, 9.84], [-7.39, 3.74, 10.74], [-8.87, 1.45, 11.25], [-7.39, 2.29, 12.16], [-8.87, 3.19, 13.05], [-7.39, 0.9, 13.55], [-8.87, 0.0, 14.45], [-7.39, 3.69, 15.35], [-8.87, 1.4, 15.85], [-7.39, 2.29, 16.74], [-8.87, 3.19, 17.64], [-7.39, 0.9, 18.14], [-8.87, 0.0, 19.04], [-7.39, 3.72, 19.98], [-8.87, 1.41, 20.51], [-7.38, 2.28, 21.32], [-8.87, 3.29, 22.2], [-7.37, 1.12, 22.89], [-8.87, 4.54, 23.47], [-7.46, 3.91, 24.57], [-5.92, 1.71, 6.63], [-4.44, 2.21, 7.6], [-5.91, 3.41, 8.38], [-4.44, 1.0, 8.97], [-5.92, 4.55, 9.84], [-4.44, 3.74, 10.74], [-5.91, 1.45, 11.25], [-4.44, 2.29, 12.16], [-5.91, 3.19, 13.05], [-4.44, 0.9, 13.55], [-5.91, 0.0, 14.45], [-4.44, 3.69, 15.35], [-5.91, 1.4, 15.85], [-4.44, 2.29, 16.74], [-5.91, 3.19, 17.64], [-4.44, 0.9, 18.14], [-5.91, 0.0, 19.04], [-4.44, 3.73, 20.0], [-5.9, 1.43, 20.52], [-4.43, 2.3, 21.38], [-5.92, 3.32, 22.28], [-4.43, 1.1, 22.93], [-5.94, 4.5, 23.64], [-4.41, 3.87, 24.64], [-2.96, 1.71, 6.63], [-1.48, 2.21, 7.6], [-2.95, 3.41, 8.38], [-1.48, 1.0, 8.97], [-2.97, 4.55, 9.84], [-1.48, 3.74, 10.74], [-2.96, 1.45, 11.25], [-1.48, 2.29, 12.16], [-2.96, 3.19, 13.05], [-1.48, 0.9, 13.55], [-2.96, 0.0, 14.45], [-1.48, 3.69, 15.35], [-2.96, 1.4, 15.85], [-1.48, 2.29, 16.74], [-2.96, 3.19, 17.64], [-1.48, 0.9, 18.14], [-2.96, 0.0, 19.04], [-1.48, 3.76, 19.99], [-2.98, 1.45, 20.49], [-1.48, 2.29, 21.29], [-2.94, 3.3, 22.29], [-1.5, 1.11, 22.77], [-2.94, 4.53, 23.61], [-1.43, 4.19, 24.67], [-0.0, 1.71, 6.63], [-16.27, 2.21, 7.6], [-17.74, 3.41, 8.38], [-16.26, 1.0, 8.97], [-0.01, 4.55, 9.84], [-16.27, 3.74, 10.74], [-17.74, 1.45, 11.25], [-16.27, 2.29, 12.16], [0.0, 3.19, 13.05], [-16.27, 0.9, 13.55], [0.0, 0.0, 14.45], [-16.27, 3.69, 15.35], [0.0, 1.4, 15.85], [-16.27, 2.29, 16.74], [0.0, 3.19, 17.64], [-16.27, 0.9, 18.14], [0.0, 0.0, 19.04], [-16.27, 3.77, 20.0], [-17.74, 1.46, 20.46], [-16.26, 2.31, 21.29], [-0.01, 3.28, 22.26], [-16.25, 1.12, 22.76], [-0.01, 0.0, 23.49], [-16.32, 4.24, 24.66], [-3.94, 0.43, 47.13], [-2.52, 2.73, 46.67], [-0.01, 0.43, 46.4], [-6.44, 0.43, 46.09], [-5.05, 2.73, 45.18], [-2.07, 2.73, 43.77], [-0.65, 0.43, 42.91], [-7.02, 0.44, 42.62], [-4.52, 2.72, 42.36], [-3.13, 0.43, 41.49], [-0.23, 0.45, 40.01], [-7.7, 0.44, 39.14], [-5.21, 2.73, 38.88], [-2.71, 0.43, 38.62], [-1.31, 2.72, 37.75], [-7.28, 0.45, 36.27], [-5.89, 2.74, 35.4], [-3.39, 0.44, 35.14], [-0.89, 2.72, 34.88], [-8.37, 2.72, 34.01], [-5.46, 2.74, 32.53], [-4.07, 0.44, 31.66], [-1.56, 2.71, 31.3], [-7.93, 2.79, 31.15], [-6.57, 0.51, 30.19], [-3.62, 0.43, 28.8], [-2.23, 2.67, 27.96], [-8.71, 3.0, 26.87], [-6.1, 0.77, 27.39], [-4.61, 3.08, 26.5], [-12.81, 2.73, 47.13], [-11.39, 0.43, 46.67], [-8.88, 2.73, 46.4], [-15.31, 2.73, 46.09], [-13.93, 0.43, 45.18], [-10.94, 0.43, 43.77], [-9.53, 2.73, 42.91], [-15.9, 2.73, 42.62], [-13.4, 0.43, 42.36], [-12.0, 2.72, 41.49], [-9.1, 2.74, 40.01], [-16.58, 2.74, 39.14], [-14.08, 0.44, 38.88], [-11.58, 2.72, 38.62], [-10.19, 0.43, 37.75], [-16.15, 2.74, 36.27], [-14.76, 0.44, 35.4], [-12.26, 2.73, 35.14], [-9.76, 0.43, 34.88], [-17.24, 0.43, 34.01], [-14.34, 0.45, 32.53], [-12.94, 2.74, 31.66], [-10.42, 0.46, 31.31], [-16.82, 0.39, 31.16], [-15.44, 2.67, 30.24], [-12.46, 2.76, 28.82], [-11.04, 0.54, 27.98], [-17.55, 0.22, 27.12], [-14.98, 2.47, 27.49], [-13.52, 0.17, 26.68]], "relaxed_positions_A": [[-14.79, 1.71, 6.63], [-13.31, 2.21, 7.6], [-14.78, 3.41, 8.38], [-13.31, 1.0, 8.97], [-14.8, 4.55, 9.84], [-13.31, 3.74, 10.74], [-14.79, 1.45, 11.25], [-13.31, 2.29, 12.16], [-14.79, 3.19, 13.05], [-13.31, 0.9, 13.55], [-14.79, 0.0, 14.45], [-13.31, 3.69, 15.35], [-14.79, 1.4, 15.85], [-13.31, 2.29, 16.74], [-14.79, 3.19, 17.64], [-13.31, 0.9, 18.14], [-14.79, 0.0, 19.04], [-13.31, 3.74, 19.97], [-14.78, 1.45, 20.45], [-13.31, 2.3, 21.35], [-14.79, 3.3, 22.3], [-13.31, 1.08, 22.78], [-14.81, 0.01, 23.57], [-13.3, 4.23, 24.72], [-11.83, 1.71, 6.63], [-10.35, 2.21, 7.6], [-11.83, 3.41, 8.38], [-10.35, 1.0, 8.97], [-11.84, 4.55, 9.84], [-10.35, 3.74, 10.74], [-11.83, 1.45, 11.25], [-10.35, 2.29, 12.16], [-11.83, 3.19, 13.05], [-10.35, 0.9, 13.55], [-11.83, 0.0, 14.45], [-10.35, 3.69, 15.35], [-11.83, 1.4, 15.85], [-10.35, 2.29, 16.74], [-11.83, 3.19, 17.64], [-10.35, 0.9, 18.14], [-11.83, 0.0, 19.04], [-10.36, 3.71, 19.96], [-11.83, 1.43, 20.47], [-10.36, 2.28, 21.3], [-11.83, 3.3, 22.29], [-10.37, 1.11, 22.85], [-11.78, 4.54, 23.61], [-10.28, 3.95, 24.58], [-8.87, 1.71, 6.63], [-7.4, 2.21, 7.6], [-8.87, 3.41, 8.38], [-7.39, 1.0, 8.97], [-8.88, 4.55, 9.84], [-7.39, 3.74, 10.74], [-8.87, 1.45, 11.25], [-7.39, 2.29, 12.16], [-8.87, 3.19, 13.05], [-7.39, 0.9, 13.55], [-8.87, 0.0, 14.45], [-7.39, 3.69, 15.35], [-8.87, 1.4, 15.85], [-7.39, 2.29, 16.74], [-8.87, 3.19, 17.64], [-7.39, 0.9, 18.14], [-8.87, 0.0, 19.04], [-7.39, 3.69, 19.95], [-8.87, 1.38, 20.5], [-7.37, 2.28, 21.32], [-8.87, 3.29, 22.19], [-7.37, 1.1, 22.87], [-8.87, 4.53, 23.48], [-7.46, 3.89, 24.56], [-5.92, 1.71, 6.63], [-4.44, 2.21, 7.6], [-5.91, 3.41, 8.38], [-4.44, 1.0, 8.97], [-5.92, 4.55, 9.84], [-4.44, 3.74, 10.74], [-5.91, 1.45, 11.25], [-4.44, 2.29, 12.16], [-5.91, 3.19, 13.05], [-4.44, 0.9, 13.55], [-5.91, 0.0, 14.45], [-4.44, 3.69, 15.35], [-5.91, 1.4, 15.85], [-4.44, 2.29, 16.74], [-5.91, 3.19, 17.64], [-4.44, 0.9, 18.14], [-5.91, 0.0, 19.04], [-4.43, 3.7, 19.97], [-5.9, 1.4, 20.5], [-4.43, 2.29, 21.38], [-5.92, 3.31, 22.27], [-4.42, 1.08, 22.92], [-5.94, 4.51, 23.64], [-4.41, 3.84, 24.61], [-2.96, 1.71, 6.63], [-1.48, 2.21, 7.6], [-2.95, 3.41, 8.38], [-1.48, 1.0, 8.97], [-2.97, 4.55, 9.84], [-1.48, 3.74, 10.74], [-2.96, 1.45, 11.25], [-1.48, 2.29, 12.16], [-2.96, 3.19, 13.05], [-1.48, 0.9, 13.55], [-2.96, 0.0, 14.45], [-1.48, 3.69, 15.35], [-2.96, 1.4, 15.85], [-1.48, 2.29, 16.74], [-2.96, 3.19, 17.64], [-1.48, 0.9, 18.14], [-2.96, 0.0, 19.04], [-1.48, 3.73, 19.96], [-2.98, 1.42, 20.48], [-1.49, 2.29, 21.3], [-2.93, 3.3, 22.28], [-1.48, 1.08, 22.76], [-2.94, 4.53, 23.61], [-1.42, 4.18, 24.67], [-0.0, 1.71, 6.63], [-16.27, 2.21, 7.6], [-17.74, 3.41, 8.38], [-16.26, 1.0, 8.97], [-0.01, 4.55, 9.84], [-16.27, 3.74, 10.74], [-17.74, 1.45, 11.25], [-16.27, 2.29, 12.16], [0.0, 3.19, 13.05], [-16.27, 0.9, 13.55], [0.0, 0.0, 14.45], [-16.27, 3.69, 15.35], [0.0, 1.4, 15.85], [-16.27, 2.29, 16.74], [0.0, 3.19, 17.64], [-16.27, 0.9, 18.14], [0.0, 0.0, 19.04], [-16.26, 3.74, 19.97], [-17.74, 1.43, 20.45], [-16.26, 2.3, 21.29], [-0.0, 3.28, 22.25], [-16.25, 1.1, 22.76], [-0.01, -0.01, 23.49], [-16.31, 4.2, 24.66], [-4.0, 0.43, 47.13], [-2.58, 2.72, 46.66], [-0.07, 0.43, 46.39], [-6.51, 0.43, 46.08], [-5.12, 2.73, 45.17], [-2.14, 2.72, 43.77], [-0.72, 0.43, 42.91], [-7.09, 0.43, 42.61], [-4.59, 2.72, 42.35], [-3.2, 0.42, 41.48], [-0.29, 0.44, 40.0], [-7.77, 0.44, 39.13], [-5.27, 2.73, 38.87], [-2.77, 0.43, 38.61], [-1.38, 2.72, 37.74], [-7.35, 0.44, 36.26], [-5.95, 2.73, 35.39], [-3.45, 0.43, 35.13], [-0.96, 2.72, 34.87], [-8.43, 2.72, 34.01], [-5.53, 2.74, 32.52], [-4.13, 0.44, 31.65], [-1.6, 2.7, 31.35], [-7.98, 2.8, 31.1], [-6.63, 0.53, 30.16], [-3.64, 0.35, 28.84], [-2.27, 2.6, 27.91], [-8.74, 2.98, 26.83], [-6.09, 0.76, 27.36], [-4.63, 3.07, 26.44], [-12.88, 2.72, 47.13], [-11.46, 0.43, 46.66], [-8.94, 2.72, 46.39], [-15.38, 2.73, 46.08], [-13.99, 0.43, 45.17], [-11.01, 0.43, 43.77], [-9.59, 2.73, 42.91], [-15.96, 2.73, 42.61], [-13.46, 0.43, 42.35], [-12.07, 2.72, 41.48], [-9.16, 2.74, 40.0], [-16.64, 2.73, 39.13], [-14.14, 0.43, 38.87], [-11.64, 2.72, 38.61], [-10.25, 0.42, 37.74], [-16.22, 2.74, 36.26], [-14.82, 0.44, 35.39], [-12.33, 2.73, 35.13], [-9.83, 0.43, 34.87], [-17.31, 0.42, 34.01], [-14.4, 0.44, 32.52], [-13.01, 2.73, 31.65], [-10.46, 0.47, 31.37], [-16.87, 0.37, 31.1], [-15.49, 2.65, 30.2], [-12.46, 2.78, 28.86], [-11.07, 0.55, 27.96], [-17.55, 0.18, 27.1], [-14.96, 2.43, 27.44], [-13.5, 0.12, 26.64]], "largest_force_eV_per_A": 0.061}, "notes_on_the_results": {"warnings": ["The slab of TiO₂ carries a field, by which its levels are put 0.18 eV lower at the interface than in its middle. The values are less sure for that.", "In the slab of BaMg₂Sb₂, the elements' potentials have shifted from the bulk's by amounts that differ by 0.26 eV, and their mean places its edges.", "In r²SCAN's narrower gaps the two crystals' bands overlap, so charge that passes between them may make the offsets too small."]}, "run_times": ["structure search with the learned potential PET-MAD and D3 (204 atoms): 458 s on 16 vCPUs (AMD EPYC).", "r²SCAN+rVV10 potentials and edges of a bulk crystal in our DFT code, 2 runs (5 to 6 atoms): 4 to 6 s each on 16 vCPUs (AMD EPYC).", "HSE06 band edges of a bulk crystal in our DFT code, 2 runs (5 to 6 atoms): 6 to 8 s each on 16 vCPUs (AMD EPYC).", "r²SCAN+rVV10 relaxation of a slab in our DFT code, 3 runs (60 to 204 atoms): 70 to 650 s each on 16 vCPUs (AMD EPYC).", "r²SCAN+rVV10 single point of a slab in our DFT code, 3 runs (60 to 204 atoms): 71 to 466 s each on 16 vCPUs (Intel Xeon)."]}